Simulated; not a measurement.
{"property": "nucleation of a metal on a surface: a small cluster, flat against heaped", "metal": "Ti", "atoms": 2, "substrate": "bare MgO(100)", "series": ["Ti clusters on bare MgO(100), by the number of atoms", "Clusters of 2 atoms on bare MgO(100), by the metal", "Clusters of 2 Ti atoms, by the substrate"], "slab": "The slab was cut from the bulk crystal, with 3 planes, of which the lowest is held. Its back is bare and relaxed. Its cell has 96 atoms.", "method": "Plane-wave PAW DFT, with a dipole correction, a 2×2 k-mesh shifted off Γ and 0.03 eV of Gaussian smearing, from which the energies are extrapolated to none. r²SCAN+rVV10 (cutoff 570 eV) chose the structures. PBEsol (510 eV) and rev-vdW-DF2 (510 eV) relaxed those again wherever they give a value, with no wider search. All are on r²SCAN+rVV10's lattice. HSE06+D3(BJ) (510 eV) gives single points on r²SCAN+rVV10's structures. In the DFT code each final energy had a search for lower electronic states with collinear spins, which doesn't try every magnetic order. There is no spin–orbit, zero-point or thermal term, and no vibrations were calculated. The free atom is in each method's lowest state, which needn't be the real atom's.", "search": "The learned potentials PET-MAD-S v1.6.0 and PET-OMat-S v1.0.0 (with D3) and a third one relaxed 350 random, grown and altered starts, and any that split or came within 4.3 Å of its periodic image was dropped. r²SCAN+rVV10 at 450 eV on a 1×1 k-mesh shifted off Γ began to relax 7 of their low structures, and went on with 3, of which 1 had the full settings. A potential also chose some of the relaxations' steps, but every structure here ends on DFT's own forces (at most 0.06 eV/Å, or 0.08 in the other relaxed methods).", "definitions": "A cluster is heaped if an atom sits on top of others, or stands over 1.2 Å above one and clearly further from the slab, so an upright one counts. Any other is called flat, and can be tilted, puckered or even three-dimensional. Either may be a saddle. One under which a bond of the slab has parted counts apart, as reacted. Reactions, alloying and defects weren't searched for. But for their difference, the energies are of the lower of flat and heaped, and a positive binding is a gain.", "known_errors": "This method missed our own marks against measurements. In r²SCAN+rVV10, dimers' binding on metals had a median error of 47% (0.09 eV; always guessing the measured median gives 34%), too strong in 6 of 14, with the right sign in 10 of 11 changes over 0.1 eV. Lone atoms' binding, nearly all on metals, had a median error of 26% (0.53 eV; always guessing the measured median gives 15%), too strong in 21 of 26, with the right sign in 48 of 62 changes over 0.1 eV. Whether the flat cluster of six is the lower gave the observed wetting in 50 of 59 pairs, and wrongly said 'wets' in 9 and 'does not wet' in 0, while guessing that metals alone are wetted gets 50. No nitride, silica or passivated face was among these. A search of twice the effort from another seed, on 25 random pairs of this sort, ended over 0.1 eV lower for 8 of 129 structures and as much higher for 1 (by at most 1.2 eV, or 11% of that one's binding against free atoms). It found 6 forms that the first hadn't, and missed 3. With a denser mesh (and a metal one layer thicker) or a wider sheet, the binding per atom of 12 clusters of four against free atoms moved by at most 0.09 eV (2%). Heaped less flat moved by at most 0.11 eV (10% of its mean size), but for one case whose new search missed the lowest heap, by 2.0 eV.", "energies_eV": {"binding per atom, against lone adatoms": {"r²SCAN+rVV10": 0.63, "PBEsol": 1.04, "rev-vdW-DF2": 0.88, "HSE06+D3(BJ)": 0.3}, "binding of the last atom, against a lone adatom": {"r²SCAN+rVV10": 1.25, "PBEsol": 2.09, "rev-vdW-DF2": 1.77, "HSE06+D3(BJ)": 0.61}, "energy per atom over the bulk metal": {"r²SCAN+rVV10": 2.72, "PBEsol": 2.85, "rev-vdW-DF2": 2.72}, "binding per atom, against free atoms": {"r²SCAN+rVV10": 2.16, "PBEsol": 2.97, "rev-vdW-DF2": 2.66, "HSE06+D3(BJ)": 2.08}}, "agreement_on_the_sign": {"binding per atom, against lone adatoms": "all 4 methods agree"}, "forms_not_found": {"heaped": "Of the heaped structures that r²SCAN+rVV10 followed, 2 became flat."}, "structures_in_r²SCAN+rVV10": {"surface_cell_ang": [[11.87, 0.0], [0.0, 11.87]], "flat": {"shape": "a line", "raised_atoms": 0, "distances_between_neighbours_ang": [2.16], "each_atom's_nearest_in_the_slab_ang": ["O 1.99", "O 1.99"], "heights_over_the_clean_slab's_highest_atom_but_H_ang": [2.09, 2.09], "largest_move_of_a_slab_atom_but_H_ang": 0.17, "bader_charge_e": 0.06, "atoms'_Hirshfeld_moments_muB": [0.8, 0.8], "moment_of_the_cell_muB": 2.0, "highest_filled_and_lowest_empty_level_on_the_mesh_from_the_vacuum_eV": [-3.2, -2.33], "binding_within_the_cluster_lifted_off_and_frozen_eV": 1.31, "binding_of_that_frozen_cluster_to_the_slab_eV": 3.0, "distance_to_its_periodic_image_ang": 9.7, "atoms_from_its_middle_ang": ["Ti -1.08 0.00 0.00", "Ti 1.08 0.00 0.00"], "nearest_slab_atoms_ang": ["O 1.52 0.00 -1.94", "O -1.52 0.00 -1.94", "Mg 0.00 -1.64 -2.09", "Mg 0.00 1.64 -2.08", "Mg 3.03 1.53 -2.09", "Mg -3.03 1.53 -2.09", "Mg 3.03 -1.53 -2.10", "Mg -3.03 -1.53 -2.10"]}}, "states_in_HSE06+D3(BJ)": {"flat": {"moment_of_the_cell_muB": 2.0, "highest_filled_and_lowest_empty_level_on_the_mesh_from_the_vacuum_eV": [-3.24, -2.04]}, "clean slab": {"band_edges_from_the_vacuum_on_a_2x2_mesh_through_Gamma_eV": [-6.11, -1.22]}}, "lone_adatom": {"binding_against_the_free_atom_eV": {"r²SCAN+rVV10": 1.53, "PBEsol": 1.93, "rev-vdW-DF2": 1.78, "HSE06+D3(BJ)": 1.77}, "in_r²SCAN+rVV10": {"each_atom's_nearest_in_the_slab_ang": ["O 1.94"], "heights_over_the_clean_slab's_highest_atom_but_H_ang": [2.18], "largest_move_of_a_slab_atom_but_H_ang": 0.24, "bader_charge_e": 0.05, "atoms'_Hirshfeld_moments_muB": [1.9], "moment_of_the_cell_muB": 2.0, "highest_filled_and_lowest_empty_level_on_the_mesh_from_the_vacuum_eV": [-3.33, -1.78]}}, "free_atom's_unpaired_electrons": {"r²SCAN+rVV10": 4.0, "PBEsol": 4.0, "rev-vdW-DF2": 3.5, "HSE06+D3(BJ)": 2.0}, "bulk_metal_cohesive_energy_eV": {"r²SCAN+rVV10": 4.88, "PBEsol": 5.82, "rev-vdW-DF2": 5.38}, "clean_slab_in_r²SCAN+rVV10": {"band_edges_from_the_vacuum_on_a_2x2_mesh_through_Gamma_eV": [-5.46, -1.36]}, "run_times": ["relaxations with a learned potential, and not DFT, 4 runs (97 to 98 atoms): 1 to 15 s each on one shared H100.", "search for a cluster's structures on the learned potential PET-MAD-S v1.6.0, 2 runs (97 to 98 atoms): 279 to 348 s each on 8 vCPUs (AMD EPYC).", "search for a cluster's structures on the learned potential PET-OMat-S v1.0.0, 2 runs (97 to 98 atoms): 199 to 331 s each on 8 vCPUs (AMD EPYC, Intel Xeon).", "r²SCAN+rVV10 points of a first look at a cluster, in the DFT code, 4 runs (97 to 98 atoms): 168 to 1,623 s each on 8 vCPUs (AMD EPYC, Intel Xeon).", "r²SCAN+rVV10 points of a first look at a cluster (first steps chosen on PET-MAD-S v1.6.0, corrected to them), in the DFT code, 3 runs (97 to 98 atoms): 324 to 590 s each on 8 vCPUs (AMD EPYC, Intel Xeon).", "r²SCAN+rVV10 points of a first look at a cluster (first steps chosen on PET-OMat-S v1.0.0, corrected to them), in the DFT code, 4 runs (97 to 98 atoms): 460 to 1,048 s each on 8 vCPUs (Intel Xeon).", "r²SCAN+rVV10 points that relax a cluster (first steps chosen on PET-OMat-S v1.0.0, corrected to them), in the DFT code, 2 runs (97 to 98 atoms): 623 to 1,567 s each on 8 vCPUs (Intel Xeon).", "r²SCAN+rVV10 points that relax a cluster (first steps chosen on PET-MAD-S v1.6.0, corrected to them), in the DFT code, 3 runs (97 to 98 atoms): 121 to 1,943 s each on 8 vCPUs (AMD EPYC, Intel Xeon).", "r²SCAN+rVV10 points that relax a cluster, with the search for lower states (first steps chosen on PET-MAD-S v1.6.0, corrected to them), in the DFT code, 2 runs (97 to 98 atoms): 1,766 to 3,628 s each on 16 vCPUs (AMD EPYC 9755, Intel Xeon).", "PBEsol points that relax a cluster, with the search for lower states (first steps chosen on PET-MAD-S v1.6.0, corrected to them), in the DFT code, 2 runs (97 to 98 atoms): 305 to 921 s each on 16 vCPUs (AMD EPYC, Intel Xeon).", "rev-vdW-DF2 points that relax a cluster, with the search for lower states (first steps chosen on PET-MAD-S v1.6.0, corrected to them), in the DFT code, 2 runs (97 to 98 atoms): 416 to 474 s each on 16 vCPUs (AMD EPYC).", "HSE06+D3(BJ) single point of a cluster on its slab, with the search for lower states, in the DFT code, 2 runs (97 to 98 atoms): 4,355 to 14,329 s each on 32 vCPUs (AMD EPYC 9755, Intel Xeon).", "r²SCAN+rVV10 single points of a cluster lifted off its slab, with the search for lower states, in the DFT code (2 atoms): 691 s on 8 vCPUs (Intel Xeon).", "r²SCAN+rVV10 relaxation of a clean slab (96 atoms): 110 s on 16 vCPUs (AMD EPYC).", "test of whether clusters break a slab's bonds, on the learned potential PET-MAD-S v1.6.0 (100 atoms): 167 s on 4 vCPUs (AMD EPYC).", "test of whether clusters break a slab's bonds, on the learned potential PET-OMat-S v1.0.0 (100 atoms): 153 s on 4 vCPUs (AMD EPYC).", "drawing of a cluster's random starts, 14 runs (97 to 102 atoms): 2 to 4 s each on 4 vCPUs (AMD EPYC, Intel Xeon).", "PBEsol relaxation of a clean slab, 2 runs (96 atoms): 14 to 66 s each on 16 vCPUs (AMD EPYC).", "rev-vdW-DF2 relaxation of a clean slab, 2 runs (96 atoms): 28 to 109 s each on 16 vCPUs (AMD EPYC).", "r²SCAN+rVV10 single point of a clean slab, with the search for lower states, in the DFT code (96 atoms): 92 s on 16 vCPUs (AMD EPYC).", "r²SCAN+rVV10 states of a free atom in the DFT code (1 atoms): 54 s on 8 vCPUs (AMD EPYC).", "r²SCAN+rVV10 relaxation of a bulk metal in the DFT code (2 atoms): 18 s on 8 vCPUs (AMD EPYC).", "r²SCAN+rVV10 single point of a clean slab, for its band edges, in the DFT code (96 atoms): 9 s on one H200.", "PBEsol single point of a clean slab, with the search for lower states, in the DFT code (96 atoms): 52 s on 16 vCPUs (AMD EPYC).", "PBEsol states of a free atom in the DFT code (1 atoms): 69 s on 8 vCPUs (AMD EPYC).", "PBEsol relaxation of a bulk metal in the DFT code (2 atoms): 9 s on 8 vCPUs (AMD EPYC).", "rev-vdW-DF2 single point of a clean slab, with the search for lower states, in the DFT code (96 atoms): 68 s on 16 vCPUs (AMD EPYC).", "rev-vdW-DF2 states of a free atom in the DFT code (1 atoms): 124 s on 8 vCPUs (AMD EPYC).", "rev-vdW-DF2 relaxation of a bulk metal in the DFT code (2 atoms): 12 s on 8 vCPUs (AMD EPYC).", "HSE06+D3(BJ) single point of a clean slab, with the search for lower states, in the DFT code (96 atoms): 44 s on one H200.", "HSE06+D3(BJ) states of a free atom in the DFT code (1 atoms): 41 s on 8 vCPUs (AMD EPYC).", "HSE06+D3(BJ) single point of a clean slab, for its band edges, in the DFT code (96 atoms): 10 s on one H100."]}